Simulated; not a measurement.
{"formula": "Ni2Al5", "space_group": "P6_3/mmc", "property": "orbital make-up of the electronic states", "method": {"name": "r²SCAN, with Löwdin's projections of the states", "program": "our DFT code", "known_error": "In our tests on 61 crystals, our DFT code and VASP agreed within 0.05 eV on a centre and 1 point on a share nine times in ten, but another choice of orbitals often changes a share by 10 to 60% of itself, and typically moves a centre by 0.1 eV, or by 0.3 for an early metal's d and 0.7 for a metal's p."}, "notes": ["Our DFT code projects the states on free atoms' orbitals, made orthogonal by Löwdin's method, and our own script averages over energy, so counts and shares are approximate.", "A shell's centre is the mean energy of the middle 80% of its filled states, over all its element's atoms, and its marks are the means around their 10% and 90% points. Its count includes its share of the bonds, so a formally empty shell has one too.", "Energies are from the Fermi level, and states are counted down to −12 eV, or −17 for Al 3p. A shell may have gaps between its marks, so its centre is a mean and needn't be a level. Weight in a distant band can pull a mark far out, and the centre too.", "Densities of states are of both spins, and are converged to about 5%, except beside narrow peaks and in dips. Those at the Fermi level are averaged over about 0.1 eV, so beside a steep edge they take in its tail.", "The rest of the states lies in shells that aren't named, such as most elements' outer s, or in no orbital, as between the atoms. Most metals' empty p shells aren't projected on, so their neighbours' counts and shares take in part of that weight."], "values": {"filled_shells": {"Ni 3d": {"electrons_per_atom": 8.9, "centre_eV": -2.93, "lower_mark_eV": -4.2, "upper_mark_eV": -1.7}, "Al 3p": {"electrons_per_atom": 2.2, "centre_eV": -4.6, "lower_mark_eV": -8.9, "upper_mark_eV": -1.1}}, "states_at_the_fermi_level_per_eV_per_atom": 0.4, "mean_states_per_eV_per_atom_in_ranges_from_the_fermi_level": {"−1.5 to 0 eV": 0.31, "−0.3 to 0 eV": 0.36, "0 to 0.3 eV": 0.31, "0 to 1.5 eV": 0.32}, "shares_at_the_fermi_level_percent": {"Al 3p": 42, "Ni 3d": 32, "the rest": 27}, "states_at_the_fermi_level_per_eV_per_atom_of_its_element": {"Ni 3d": 0.44, "Al 3p": 0.23}}, "structure": {"cell": {"a": 7.781, "c": 7.409}, "sites": [["Ni", "2c", "1/3", "2/3", 0.25], ["Ni", "6h", 0.8707, 0.7414, 0.25], ["Al", "2a", 0, 0, 0], ["Al", "6h", 0.5274, 0.0548, 0.25], ["Al", "12k", 0.194, 0.388, 0.0587]], "relaxed_in": "r²SCAN", "starting_structure": "a guess, made by putting other elements into another crystal's structure, and relaxing or resizing it with learned potentials"}, "ground_state": {"method": "r²SCAN", "program": "our DFT code", "energy_above_hull_meV_per_atom": 32, "magnetic_order": "none"}, "notes_on_the_results": {"notes": ["Within 1.5 eV of the Fermi level the density of states, per eV and atom and averaged over about 0.1 eV, is highest (0.60) at the lower end of that range. Within 1.5 eV of the Fermi level it is lowest (0.15) at −0.90 eV."]}, "run_times": {"this_property": ["Our DFT code, r²SCAN single point with density of states (28 atoms, 180 k-points, 900-point k-mesh for the density of states): 48 s on 16 vCPUs (Intel Xeon)."]}}